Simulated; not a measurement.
{"material": "I4/mmm VNi₃(101) on Fd-3m La₂Hf₂O₇(110)", "family": "metals on semiconductors and insulators", "design": {"substrate": "La2Hf2O7", "film": "VNi3", "fit": 1}, "method": "One abrupt interface between two stoichiometric slabs in vacuum, at 0 K, with the film strained to the substrate. Indices are on the axes of each space group's standard setting. Each crystal was relaxed beforehand in r²SCAN+rVV10 in VASP. The learned potential PET-MAD ranked its faces and endings, and with D3 chose the arrangement, and but for magnetic metals and some other magnets set the film's thinning and inner displacements and each slab's far face, which DFT holds as they are. r²SCAN+rVV10 in our DFT code (PAW, 480 eV, dipole correction) relaxed up to 6 Å on each side of the interface, and the same atoms of each slab alone, for up to three pairs of endings. The values are those of the pair with the highest work of separation less the cost of its two cuts, which is the potential's less what the bare slabs gain in DFT. Band edges are those of the unstrained bulk crystals in HSE06, plus any spin–orbit shift from r²SCAN in VASP, lined up by the atoms' potentials in each slab's middle, and followed to the interface along any field there.", "check_against_measurements": {"summary": "The barriers were compared with published measurements on 249 pairs, whatever face was measured and with a pair's two barriers related by its measured gap, and were 0.45 eV off for electrons and 0.53 for holes (root mean square), with the largest misses on wide gaps. Their differences between two substrates under one metal beat predicting none, though for electrons only narrowly without the gaps of over 5 eV, but those between two metals on one substrate didn't: they were 0.44 eV off against 0.38, though 70% of those measured at 0.2 eV or more had the right sign. The works were compared with those of 62 pairs, mostly from liquid drops on ceramics or glass and then raised by 28% (the median by which the solid metals' calculated surface energies exceed their liquids' measured surface tensions), and were 0.76 J/m² too high on average, most of all on nitrides, SiC and diamond, and their differences were worse than predicting none (1.04 against 0.54 J/m²). The dipole is unchecked. Where two metals' barriers were calculated to differ by 0.65 eV or more, the measured difference was typically a third of that, so a ranking of metals is the calculation's, and may not hold in real contacts. The 25 electron barriers that were calculated at 0.6 eV or less, with 1.5 eV or more for holes, were 0.5 eV too low on average. About a fifth of the library was added after this comparison: most of its magnets, ordered alloys and semimetals, every crystal of over 24 atoms, and those with Pr, Nd or a noble gas. Eleven electron barriers with those metals, seven of them Cr's, were then 0.77 eV off, or 0.43 without Cr on BN, which was 2.2 eV too low. Three more were stopped unfinished.", "properties": {"electron barrier": {"bar": "missed, with an error in a change of substrate of 0.63 eV, against a bar of 0.40 and 1.31 for predicting no change", "least_change_taken_as_resolved": "0.65 eV"}, "hole barrier": {"bar": "missed, with an error in a change of substrate of 0.80 eV, against a bar of 0.40 and 1.71 for predicting no change", "least_change_taken_as_resolved": "0.8 eV"}}, "failed": {"a barrier's change between two metals on one substrate": "an error of 0.44 eV, against a bar of 0.40 and 0.38 for predicting no change", "work of separation": "an error in a change of 1.04 J/m², against a bar of 0.45 and 0.54 for predicting no change"}}, "known_limit": "Against measurements of liquid metals on crystals with a gap, this method's works of separation did worse than predicting no change. They are those of ideal, clean faces, and can be many times the measured ones, above all on diamond, SiC and nitrides. Our DFT code often warns that a k-mesh, which is shifted off Γ, lacks the crystal's symmetry. For 107 bulk crystals with that warning, the HSE06 gaps were within 0.1 eV of VASP's. Its effect on the slabs is untested.", "warnings": ["Nothing tests how far the two crystals would react in time, or whether this interface could be grown. Other faces, endings or oxygen contents can give very different values."], "caution": "Some of these results are doubtful; see the notes after them.", "substrate": {"formula": "La2Hf2O7", "space_group": "Fd-3m", "lattice_lengths_A": [10.736, 10.736, 10.736], "face": "(110)", "cells_in_the_ending": 1, "outer_planes_before_relaxing": "O₂, LaHf at 0.3 Å, O₂ at 0.7 Å, La₂Hf₂O₆ at 2.2 Å (the cut goes through a plane of O₄, and leaves it partly filled, with O₂)", "on_the_relaxed_bare_face": "each element's outermost atom lies at a depth of 0.0 Å for O, 0.2 Å for La and 0.3 Å for Hf", "hse06_gap_eV": 5.9, "r2scan_rvv10_gap_without_spin_orbit_coupling_eV": 4.76, "spin_orbit_coupling_included": true, "bare_ionisation_energy_eV": 6.66, "bare_electron_affinity_eV": 0.75}, "film": {"formula": "VNi3", "space_group": "I4/mmm", "lattice_lengths_A": [3.484, 3.484, 7.109], "face": "(101)", "cells_in_the_ending": 1, "outer_planes_before_relaxing": "V, Ni at 0.8 Å, Ni at 1.6 Å, Ni at 2.3 Å", "on_the_relaxed_bare_face": "each element's outermost atom lies at a depth of 0.0 Å for V and 0.6 Å for Ni", "note": "The lattice lengths are the unstrained crystal's, and the bare levels the strained film's.", "bare_work_function_eV": 3.57}, "fit": "6 cells of VNi₃(101) on 1 of La₂Hf₂O₇(110), with [10-1] along [1-10], in 81.5 Å² and 206 atoms; the film is strained by +2.7% and −4.1% in the plane and +0.2% along its normal", "values": {"electron_barrier_eV": 1.54, "hole_barrier_eV": 4.36, "work_of_separation_J_per_m2": 1.59, "shortest_distance_across_A": 1.83, "interface_dipole_eV": 1.27}, "standard_errors": {}, "definitions": {"electron_barrier_eV": "The substrate's conduction edge less the Fermi level.", "hole_barrier_eV": "The Fermi level less the substrate's valence edge.", "work_of_separation_J_per_m2": "The energy to part the interface into two relaxed slabs, with the film still strained.", "shortest_distance_across_A": "The shortest distance between an atom of the substrate and one of the film.", "interface_dipole_eV": "How far joining raises the film's levels against the substrate's, from where a common vacuum level puts them."}, "search": ["the learned potential PET-MAD, with D3's dispersion, relaxed 30 placings of 3 pairs of endings, and has a work of separation of 1.64 J/m² for this one", "La₂Hf₂O₇ ends, before relaxing and in one cell of its face, in O₂, LaHf at 0.3 Å, O₂ at 0.7 Å, La₂Hf₂O₆ at 2.2 Å (the cut goes through a plane of O₄, and leaves it partly filled, with O₂)", "VNi₃ ends, before relaxing and in one cell of its face, in V, Ni at 0.8 Å, Ni at 1.6 Å, Ni at 2.3 Å"], "other_endings": ["in the same DFT with VNi₃ ending in Ni, V at 0.8 Å, Ni at 1.6 Å, Ni at 2.3 Å, which ranks 0.08 J/m² behind: electron barrier 2.26 eV, hole barrier 3.64 eV, dipole +1.75 eV and work of separation 1.46 J/m², with a bare work function of 4.76 eV for VNi₃ and Ni–O nearest across (its joined cell's furthest atom, of O, moved 0.83 Å)", "in the same DFT with VNi₃ ending in Ni, Ni at 0.8 Å, V at 1.6 Å, Ni at 2.3 Å, which ranks 0.22 J/m² behind: electron barrier 2.40 eV, hole barrier 3.51 eV, dipole +1.55 eV and work of separation 1.31 J/m², with a bare work function of 4.70 eV for VNi₃ and Ni–O nearest across (its joined cell's furthest atom, of Ni, moved 0.47 Å)"], "bonding": "shortest distance across 1.83 Å (V–O, the film's atom first); contacts within 1.17 times their covalent radii and 0.7 Å of both atoms' shortest: V–O 4.9 per nm² at 1.83–2.02 Å, Ni–La 3.7 per nm² at 2.90–3.55 Å, Ni–Hf 3.7 per nm² at 2.91–3.22 Å, V–La 1.2 per nm² at 4.16 Å", "structure": {"cell_A": [[7.592, 0.0, 0.0], [0.0, 10.736, 0.0], [0.0, 0.0, 46.08]], "symbols": "O O La Hf O O La La Hf Hf O O O O O O O O O O La La Hf Hf O O O O La La Hf Hf O O O O O O O O O O La La Hf Hf O O O O La La Hf Hf O O O O O O O O O O La La Hf Hf O O O O La La Hf Hf O O O O O O O O O O La La Hf Hf O O O O La La Hf Hf O O O O O O O O La Hf O O Ni Ni Ni V Ni Ni Ni V Ni Ni Ni V Ni Ni Ni V Ni Ni Ni V Ni Ni Ni V Ni Ni Ni V Ni Ni Ni V Ni Ni Ni V Ni Ni Ni V Ni Ni Ni V Ni Ni Ni V Ni Ni Ni V Ni Ni Ni V Ni Ni Ni V Ni Ni Ni V Ni Ni Ni V Ni Ni Ni V Ni Ni Ni V Ni Ni Ni V Ni Ni Ni V Ni Ni Ni V Ni Ni Ni V Ni Ni Ni V", "substrate_atoms": 110, "positions_from_the_learned_potential_A": [[5.9, 8.11, 6.81], [1.69, 8.11, 6.8], [3.79, 9.57, 7.01], [7.59, 9.23, 7.15], [1.48, 0.01, 7.36], [6.12, 0.01, 7.36], [1.92, 6.7, 8.78], [5.67, 6.7, 8.77], [1.8, 1.2, 8.97], [5.79, 1.2, 8.97], [3.79, 8.3, 8.83], [0.0, 5.51, 8.91], [0.0, 2.12, 8.9], [3.8, 0.72, 8.64], [0.0, 8.55, 8.96], [3.8, 5.18, 8.88], [1.58, 10.7, 10.47], [2.26, 2.7, 10.33], [5.34, 2.7, 10.33], [6.01, 10.7, 10.47], [7.59, 4.04, 10.63], [3.8, 9.26, 10.87], [7.59, 9.32, 10.86], [3.79, 4.1, 10.66], [6.01, 8.07, 11.14], [5.35, 5.36, 11.15], [2.24, 5.36, 11.15], [1.58, 8.07, 11.14], [5.69, 1.34, 12.68], [1.9, 1.34, 12.68], [5.69, 6.71, 12.68], [1.9, 6.71, 12.68], [7.59, 2.68, 12.68], [3.8, 10.74, 12.68], [3.8, 7.57, 12.68], [0.0, 5.85, 12.68], [3.8, 3.16, 12.68], [0.0, 10.26, 12.68], [5.35, 5.37, 14.23], [6.03, 8.05, 14.23], [1.56, 8.05, 14.23], [2.24, 5.37, 14.23], [3.8, 9.39, 14.57], [0.0, 4.03, 14.57], [3.8, 4.03, 14.57], [0.0, 9.39, 14.57], [2.24, 2.68, 14.91], [1.56, 10.74, 14.91], [6.03, 10.74, 14.91], [5.35, 2.68, 14.91], [1.9, 6.71, 16.47], [5.69, 6.71, 16.47], [1.9, 1.34, 16.47], [5.69, 1.34, 16.47], [3.8, 8.05, 16.47], [0.0, 5.37, 16.47], [0.0, 2.2, 16.47], [3.8, 0.48, 16.47], [0.0, 8.53, 16.47], [3.8, 4.89, 16.47], [1.56, 0.0, 18.03], [2.24, 2.68, 18.03], [5.35, 2.68, 18.03], [6.03, 0.0, 18.03], [0.0, 4.03, 18.37], [3.8, 9.39, 18.37], [0.0, 9.39, 18.37], [3.8, 4.03, 18.37], [6.03, 8.05, 18.71], [5.35, 5.37, 18.71], [2.24, 5.37, 18.71], [1.56, 8.05, 18.71], [5.69, 1.38, 20.16], [1.92, 1.38, 20.18], [5.7, 6.68, 20.24], [1.89, 6.69, 20.22], [0.01, 2.69, 20.31], [3.81, 0.03, 20.27], [3.8, 7.57, 20.29], [0.0, 5.88, 20.24], [3.78, 3.16, 20.31], [7.56, 10.24, 20.29], [5.38, 5.33, 21.77], [6.03, 8.02, 21.88], [1.56, 8.05, 21.8], [2.21, 5.31, 21.76], [3.81, 9.31, 22.1], [7.58, 4.05, 22.29], [3.8, 4.11, 22.26], [7.58, 9.32, 22.15], [2.28, 2.71, 22.74], [1.56, 10.72, 22.45], [6.03, 10.69, 22.58], [5.35, 2.75, 22.62], [1.97, 6.66, 23.91], [5.66, 6.72, 24.11], [1.8, 1.19, 23.93], [5.73, 1.34, 23.94], [3.81, 8.24, 24.09], [7.57, 5.51, 24.0], [0.0, 2.06, 24.08], [3.76, 0.6, 24.05], [0.11, 8.67, 24.12], [3.84, 5.19, 23.99], [1.55, 10.64, 25.81], [5.64, 0.93, 25.94], [3.93, 9.8, 25.89], [0.31, 8.95, 26.14], [5.91, 8.42, 26.12], [1.76, 7.55, 26.09], [5.63, 6.89, 39.28], [0.35, 6.89, 38.65], [6.46, 8.68, 37.88], [1.12, 8.68, 37.15], [7.18, 6.89, 36.3], [5.68, 8.68, 35.55], [0.36, 8.68, 34.77], [6.42, 6.89, 34.0], [1.09, 6.89, 33.22], [7.18, 8.68, 32.46], [5.65, 6.89, 31.67], [0.34, 6.9, 30.9], [6.44, 8.68, 30.18], [1.06, 8.71, 29.14], [7.19, 6.85, 28.54], [5.7, 5.05, 27.97], [1.84, 8.68, 39.28], [4.15, 8.68, 38.65], [2.66, 10.47, 37.88], [4.91, 10.47, 37.15], [3.39, 8.68, 36.3], [1.88, 10.47, 35.55], [4.16, 10.47, 34.77], [2.63, 8.68, 34.0], [4.89, 8.68, 33.22], [3.37, 10.47, 32.44], [1.85, 8.69, 31.63], [4.12, 8.7, 30.88], [2.61, 10.49, 30.1], [4.88, 10.48, 29.19], [3.34, 8.73, 28.55], [1.94, 6.92, 27.82], [5.63, 10.47, 39.28], [0.35, 10.47, 38.65], [6.46, 1.52, 37.88], [1.12, 1.52, 37.15], [7.18, 10.47, 36.3], [5.68, 1.52, 35.55], [0.36, 1.52, 34.77], [6.42, 10.47, 34.0], [1.09, 10.47, 33.22], [7.17, 1.52, 32.43], [5.65, 10.47, 31.65], [0.33, 10.47, 30.88], [6.39, 1.51, 30.1], [1.07, 1.56, 29.3], [7.13, 10.47, 28.49], [5.7, 8.53, 28.0], [1.84, 1.52, 39.28], [4.15, 1.52, 38.65], [2.66, 3.31, 37.88], [4.91, 3.31, 37.15], [3.39, 1.52, 36.3], [1.88, 3.31, 35.55], [4.16, 3.31, 34.77], [2.63, 1.52, 34.0], [4.89, 1.52, 33.22], [3.37, 3.31, 32.45], [1.85, 1.52, 31.67], [4.13, 1.5, 30.88], [2.62, 3.31, 30.13], [4.87, 3.29, 29.21], [3.39, 1.53, 28.47], [1.77, 10.72, 27.83], [5.63, 3.31, 39.28], [0.35, 3.31, 38.65], [6.46, 5.1, 37.88], [1.12, 5.1, 37.15], [7.18, 3.31, 36.3], [5.68, 5.1, 35.55], [0.36, 5.1, 34.77], [6.42, 3.31, 34.0], [1.09, 3.31, 33.22], [7.17, 5.1, 32.44], [5.64, 3.3, 31.65], [0.32, 3.3, 30.9], [6.4, 5.08, 30.14], [1.07, 5.08, 29.23], [7.15, 3.27, 28.48], [5.72, 1.48, 27.69], [1.84, 5.1, 39.28], [4.15, 5.1, 38.65], [2.66, 6.89, 37.88], [4.91, 6.89, 37.15], [3.39, 5.1, 36.3], [1.88, 6.89, 35.55], [4.16, 6.89, 34.77], [2.63, 5.1, 34.0], [4.89, 5.1, 33.22], [3.37, 6.9, 32.44], [1.85, 5.1, 31.66], [4.12, 5.09, 30.91], [2.59, 6.89, 30.13], [4.84, 6.86, 29.28], [3.36, 5.11, 28.52], [1.91, 3.34, 27.95]], "relaxed_positions_A": [[5.9, 8.11, 6.81], [1.69, 8.11, 6.8], [3.79, 9.57, 7.01], [7.59, 9.23, 7.15], [1.48, 0.01, 7.36], [6.12, 0.01, 7.36], [1.92, 6.7, 8.78], [5.67, 6.7, 8.77], [1.8, 1.2, 8.97], [5.79, 1.2, 8.97], [3.79, 8.3, 8.83], [0.0, 5.51, 8.91], [0.0, 2.12, 8.9], [3.8, 0.72, 8.64], [0.0, 8.55, 8.96], [3.8, 5.18, 8.88], [1.58, 10.7, 10.47], [2.26, 2.7, 10.33], [5.34, 2.7, 10.33], [6.01, 10.7, 10.47], [7.59, 4.04, 10.63], [3.8, 9.26, 10.87], [7.59, 9.32, 10.86], [3.79, 4.1, 10.66], [6.01, 8.07, 11.14], [5.35, 5.36, 11.15], [2.24, 5.36, 11.15], [1.58, 8.07, 11.14], [5.69, 1.34, 12.68], [1.9, 1.34, 12.68], [5.69, 6.71, 12.68], [1.9, 6.71, 12.68], [7.59, 2.68, 12.68], [3.8, 10.74, 12.68], [3.8, 7.57, 12.68], [0.0, 5.85, 12.68], [3.8, 3.16, 12.68], [0.0, 10.26, 12.68], [5.35, 5.37, 14.23], [6.03, 8.05, 14.23], [1.56, 8.05, 14.23], [2.24, 5.37, 14.23], [3.8, 9.39, 14.57], [0.0, 4.03, 14.57], [3.8, 4.03, 14.57], [0.0, 9.39, 14.57], [2.24, 2.68, 14.91], [1.56, 10.74, 14.91], [6.03, 10.74, 14.91], [5.35, 2.68, 14.91], [1.9, 6.71, 16.47], [5.69, 6.71, 16.47], [1.9, 1.34, 16.47], [5.69, 1.34, 16.47], [3.8, 8.05, 16.47], [0.0, 5.37, 16.47], [0.0, 2.2, 16.47], [3.8, 0.48, 16.47], [0.0, 8.53, 16.47], [3.8, 4.89, 16.47], [1.56, 0.0, 18.03], [2.24, 2.68, 18.03], [5.35, 2.68, 18.03], [6.03, 0.0, 18.03], [0.0, 4.03, 18.37], [3.8, 9.39, 18.37], [0.0, 9.39, 18.37], [3.8, 4.03, 18.37], [6.03, 8.05, 18.71], [5.35, 5.37, 18.71], [2.24, 5.37, 18.71], [1.56, 8.05, 18.71], [5.69, 1.37, 20.22], [1.92, 1.39, 20.25], [5.7, 6.68, 20.27], [1.89, 6.69, 20.24], [0.0, 2.7, 20.29], [3.8, 0.03, 20.25], [3.8, 7.58, 20.27], [0.0, 5.89, 20.22], [3.78, 3.15, 20.29], [7.57, 10.23, 20.29], [5.37, 5.31, 21.74], [6.03, 8.01, 21.88], [1.56, 8.04, 21.8], [2.21, 5.31, 21.75], [3.81, 9.33, 22.13], [7.57, 4.03, 22.31], [3.79, 4.1, 22.26], [7.59, 9.3, 22.18], [2.27, 2.69, 22.69], [1.54, 10.72, 22.48], [6.02, 10.68, 22.56], [5.34, 2.72, 22.56], [1.97, 6.64, 23.92], [5.67, 6.74, 24.15], [1.8, 1.21, 23.97], [5.72, 1.33, 23.92], [3.8, 8.23, 24.08], [7.56, 5.51, 23.97], [-0.01, 2.07, 24.0], [3.75, 0.58, 24.0], [0.12, 8.63, 24.11], [3.85, 5.16, 23.98], [1.5, 10.63, 25.76], [5.66, 0.9, 25.9], [3.9, 9.83, 25.91], [0.3, 8.93, 26.16], [5.89, 8.46, 26.09], [1.74, 7.51, 26.08], [5.61, 6.91, 39.28], [0.33, 6.91, 38.65], [6.43, 8.7, 37.88], [1.1, 8.7, 37.15], [7.16, 6.91, 36.3], [5.66, 8.7, 35.55], [0.34, 8.7, 34.77], [6.4, 6.91, 34.0], [1.07, 6.91, 33.22], [7.16, 8.7, 32.46], [5.64, 6.91, 31.65], [0.34, 6.92, 30.88], [6.44, 8.7, 30.16], [1.08, 8.73, 29.13], [7.17, 6.88, 28.53], [5.72, 5.05, 27.95], [1.81, 8.7, 39.28], [4.13, 8.7, 38.65], [2.64, 10.49, 37.88], [4.89, 10.49, 37.15], [3.37, 8.7, 36.3], [1.86, 10.49, 35.55], [4.13, 10.49, 34.77], [2.61, 8.7, 34.0], [4.87, 8.7, 33.22], [3.36, 10.49, 32.41], [1.85, 8.71, 31.62], [4.13, 8.71, 30.86], [2.6, 10.52, 30.05], [4.88, 10.51, 29.2], [3.34, 8.75, 28.55], [2.01, 6.96, 27.81], [5.61, 10.49, 39.28], [0.33, 10.49, 38.65], [6.43, 1.54, 37.88], [1.1, 1.54, 37.15], [7.16, 10.49, 36.3], [5.66, 1.54, 35.55], [0.34, 1.54, 34.77], [6.4, 10.49, 34.0], [1.07, 10.49, 33.22], [7.16, 1.54, 32.42], [5.65, 10.49, 31.64], [0.34, 10.48, 30.88], [6.38, 1.54, 30.08], [1.07, 1.59, 29.31], [7.13, 10.48, 28.5], [5.74, 8.57, 27.97], [1.81, 1.54, 39.28], [4.13, 1.54, 38.65], [2.64, 3.33, 37.88], [4.89, 3.33, 37.15], [3.37, 1.54, 36.3], [1.86, 3.33, 35.55], [4.13, 3.33, 34.77], [2.61, 1.54, 34.0], [4.87, 1.54, 33.22], [3.36, 3.33, 32.42], [1.85, 1.55, 31.65], [4.12, 1.53, 30.86], [2.61, 3.33, 30.08], [4.87, 3.29, 29.2], [3.36, 1.54, 28.42], [1.7, 10.81, 27.76], [5.61, 3.33, 39.28], [0.33, 3.33, 38.65], [6.43, 5.12, 37.88], [1.1, 5.12, 37.15], [7.16, 3.33, 36.3], [5.66, 5.12, 35.55], [0.34, 5.12, 34.77], [6.4, 3.33, 34.0], [1.07, 3.33, 33.22], [7.16, 5.12, 32.43], [5.64, 3.33, 31.64], [0.31, 3.35, 30.88], [6.4, 5.11, 30.1], [1.06, 5.1, 29.21], [7.15, 3.27, 28.44], [5.78, 1.45, 27.65], [1.81, 5.12, 39.28], [4.13, 5.12, 38.65], [2.64, 6.91, 37.88], [4.89, 6.91, 37.15], [3.37, 5.12, 36.3], [1.86, 6.91, 35.55], [4.13, 6.91, 34.77], [2.61, 5.12, 34.0], [4.87, 5.12, 33.22], [3.36, 6.91, 32.43], [1.85, 5.11, 31.65], [4.12, 5.11, 30.88], [2.59, 6.89, 30.12], [4.81, 6.89, 29.24], [3.35, 5.11, 28.48], [1.93, 3.35, 27.89]], "largest_force_eV_per_A": 0.042}, "notes_on_the_results": {"warnings": ["La₂Hf₂O₇'s bare levels, and so the dipole, are those of its partly filled plane, and may be far from a real surface's. So may the line-up, where the crystals hardly bond.", "The crystals have begun to react or mix, and the values include that. These atoms have lost at least half of their shortest bonds to their own crystal, and are bonded to the other: 1 O of La₂Hf₂O₇ (from Hf to V)."]}, "run_times": ["structure search with the learned potential PET-MAD and D3 (206 atoms): 503 s on 16 vCPUs (AMD EPYC).", "r²SCAN+rVV10 potentials and edges of a bulk crystal in our DFT code (22 atoms): 9 s on 16 vCPUs (AMD EPYC).", "HSE06 band edges of a bulk crystal in our DFT code (22 atoms): 20 s on 60 vCPUs (AMD EPYC).", "r²SCAN+rVV10 relaxation of a slab in our DFT code, 7 runs (96 to 206 atoms): 100 to 1,752 s each on 16 vCPUs (AMD EPYC, Intel Xeon).", "r²SCAN+rVV10 single point of a slab in our DFT code, 3 runs (206 atoms): 440 to 684 s each on 60 vCPUs (Intel Xeon).", "r²SCAN+rVV10 single point of a slab in our DFT code, 4 runs (96 to 110 atoms): 147 to 191 s each on 16 vCPUs (AMD EPYC, Intel Xeon)."]}